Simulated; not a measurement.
{"formula": "Y6MgSn2S14", "space_group": "P3", "property": "effective masses", "method": {"name": "r²SCAN without spin–orbit coupling or phonons, as the bare bands' conductivity masses, averaged over each edge's carriers at 300 K", "program": "The DFT code and BoltzTraP2 26.3.1", "known_error": "In our tests against HSE06 with spin–orbit coupling, r²SCAN's mean masses were 8% off for the electrons of 12 semiconductors and 13% off for the holes of nine, which were mostly too light."}, "notes": ["A carrier's mass is the harmonic mean over directions.", "The distance to the next band is the least at one k-point, among the states within 0.1 eV of the edge.", "Spin–orbit coupling on its heavy atoms can change the masses markedly.", "Coordinates of k are in the reciprocal axes of the conventional cell.", "The remaining notes are on the crystal's structure and ground state.", "The gap in r²SCAN is typically 20 to 30% too narrow, by our tests."], "caution": "The crystal's structure or ground state is in some doubt; see the notes after the results.", "structure": {"cell": {"a": 9.714, "c": 6.223}, "sites": [["Y", "3d", 0.1532, 0.3578, 0], ["Y", "3d", 0.3642, 0.2116, 0.5122], ["Mg", "1a", 0, 0, 0.3326], ["Sn", "1b", "1/3", "2/3", 0.4379], ["Sn", "1c", "2/3", "1/3", 0.9498], ["S", "1b", "1/3", "2/3", 0.8203], ["S", "1c", "2/3", "1/3", 0.3303], ["S", "3d", 0.1104, 0.2507, 0.583], ["S", "3d", 0.0822, 0.5603, 0.2584], ["S", "3d", 0.2504, 0.1381, 0.105], ["S", "3d", 0.5193, 0.0821, 0.7695]], "relaxed_in": "r²SCAN", "starting_structure": "a guess, made by putting other elements into a known structure and scaling its cell"}, "values": {"electron_mass_mₑ": 1.4, "electron_masses_by_direction_mₑ": {"in the ab plane": 4.3, "along c": 0.57}, "electron_density_of_states_mass_mₑ": 2.9, "effective_density_of_conduction_states_at_300_K_per_cm3": 1.3e+20, "conduction_bottom_at": "near k = (0, 0, 0.33)", "distance_to_the_next_conduction_band_eV": 0.21, "hole_mass_mₑ": 1.9, "hole_masses_by_direction_mₑ": {"in the ab plane": 1.4, "along c": 6.5}, "hole_density_of_states_mass_mₑ": 2.6, "effective_density_of_valence_states_at_300_K_per_cm3": 1.1e+20, "valence_top_at": "near k = (0, 0, 0.33)", "distance_to_the_next_valence_band_eV": 0.0}, "ground_state": {"method": "r²SCAN", "program": "dft", "energy_above_hull_meV_per_atom": 31, "magnetic_order": "none"}, "notes_on_the_results": {"notes": ["The remaining notes are on the crystal's structure and ground state.", "The crystal's relaxation moved far from the starting structure."]}, "run_times": {"this_property": ["r²SCAN single point with band energies, 5 runs (23 atoms, 24 k-points): from 14 s (bands at 30 k-points) to 77 s (bands at 320 k-points) on 16 vCPUs (AMD EPYC), summing to 4.2 min.", "r²SCAN single point with band energies (23 atoms, 24 k-points, bands at 2 k-points): 16 s on 4 vCPUs (AMD EPYC).", "BoltzTraP2, band interpolation and Boltzmann transport (23 atoms, 7 bands, 455 irreducible k-points): 5 s on 4 vCPUs (AMD EPYC).", "Together these used 69 vCPU-minutes."]}}